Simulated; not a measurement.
{"material": "P-4m2 CdZnTe₂(100) [zincblende (110)] on Pnma LaCrO₃(001)", "family": "junctions of semiconductors and insulators", "design": {"substrate": "LaCrO3", "film": "CdZnTe2", "fit": 1}, "method": "One abrupt interface between two stoichiometric slabs in vacuum, at 0 K, with the film strained to the substrate. Indices are on the axes of each space group's standard setting. Each crystal was relaxed beforehand in r²SCAN+rVV10 in VASP. The learned potential PET-MAD ranked its faces and endings, and with D3 chose the arrangement, and but for magnetic metals and some other magnets set the film's thinning and inner displacements and each slab's far face, which DFT holds as they are. r²SCAN+rVV10 in our DFT code (PAW, 480 eV, dipole correction) relaxed up to 6 Å on each side of the interface, and the same atoms of each slab alone, for up to three pairs of endings. The values are those of the pair with the highest work of separation less the cost of its two cuts, which is the potential's less what the bare slabs gain in DFT. Band edges are those of the unstrained bulk crystals in HSE06, plus any spin–orbit shift from r²SCAN in VASP, lined up by the atoms' potentials in each slab's middle, and followed to the interface along any field there.", "check_against_measurements": {"summary": "The valence offsets were compared with published measurements on 103 pairs, whatever face was measured, and the conduction offsets on 40, many of them derived from measured gaps. They were 0.91 and 0.93 eV off (root mean square). Half of the valence offsets were within 0.38 eV, but 19 missed by over 1 eV, and the worst by 3.9 eV. Sorted afterwards, those with a face that is said to be made neutral by a partly filled plane, or with a warning of a field, did no better than predicting no change, and those with a gap of over 6 eV were about 1.2 eV off. The work and the dipole are unchecked. About a fifth of the library was added after this comparison: most of its magnets, ordered alloys and semimetals, every crystal of over 24 atoms, and those with Pr, Nd or a noble gas.", "properties": {"valence offset": {"bar": "missed, with a mean error in a change of 0.92 eV, against a bar of 0.35 and 1.76 for predicting no change", "least_change_taken_as_resolved": "0.95 eV"}, "conduction offset": {"bar": "missed, with a mean error in a change of 0.70 eV, against a bar of 0.35 and 1.42 for predicting no change", "least_change_taken_as_resolved": "0.95 eV"}}}, "warnings": ["HSE06 can miss a magnet's gap by over 1 eV. It makes those of iron(III)'s and chromium(III)'s oxides too wide, and those of manganese(II)'s compounds too narrow.", "Under this face, CdZnTe₂'s ordered cell has planes with unlike shares of Cd and Zn, where a random alloy's are alike. So its bare levels and the values belong to this ordering and ending, and needn't be the alloy's.", "CdZnTe₂ is a small ordered cell, which stands for a crystal whose mixed atoms are usually disordered. Its gap and band edges may differ from a random one's by a few tenths of an eV.", "Nothing tests how far the two crystals would react in time, or whether this interface could be grown. Other faces, endings or oxygen contents can give very different values."], "caution": "Some of these results are doubtful; see the notes after them.", "substrate": {"formula": "LaCrO3", "space_group": "Pnma", "lattice_lengths_A": [5.47, 7.74, 5.513], "face": "(001)", "cells_in_the_ending": 1, "outer_planes_before_relaxing": "O₂, O at 1.1 Å, La₂Cr₂ at 1.5 Å, O at 1.9 Å (the cut goes through a plane of O₄, and leaves it partly filled, with O₂)", "on_the_relaxed_bare_face": "each element's outermost atom lies at a depth of 0.0 Å for O, 0.9 Å for La and 1.0 Å for Cr", "space_group_note": "The group is that without the spins. The cell was relaxed in a magnetic order of lower symmetry.", "hse06_gap_eV": 4.41, "r2scan_rvv10_gap_without_spin_orbit_coupling_eV": 2.45, "spin_orbit_coupling_included": false, "bare_ionisation_energy_eV": 6.42, "bare_electron_affinity_eV": 2.01}, "film": {"formula": "CdZnTe2", "space_group": "P-4m2", "lattice_lengths_A": [4.431, 4.431, 6.381], "face": "(100)", "cells_in_the_ending": 1, "outer_planes_before_relaxing": "ZnTe, CdTe at 2.2 Å", "on_the_relaxed_bare_face": "each element's outermost atom lies at a depth of 0.0 Å for Te, 0.8 Å for Zn and 2.3 Å for Cd", "note": "The lattice lengths are the unstrained crystal's, and the bare levels the strained film's.", "hse06_gap_eV": 1.53, "r2scan_rvv10_gap_without_spin_orbit_coupling_eV": 1.36, "spin_orbit_coupling_included": true, "bare_ionisation_energy_eV": 5.42, "bare_electron_affinity_eV": 3.89}, "fit": "3 cells of CdZnTe₂(100) on 2 of LaCrO₃(001), with [011] along [010], in 84.7 Å² and 200 atoms; the film is strained by +0.8% and −1.0% in the plane and +0.4% along its normal", "values": {"valence_offset_eV": 1.64, "conduction_offset_eV": -1.23, "work_of_separation_J_per_m2": 0.78, "shortest_distance_across_A": 1.95, "interface_dipole_eV": 0.64, "alignment": "straddling (type I), with the lower conduction edge in CdZnTe₂ and the higher valence edge in CdZnTe₂"}, "standard_errors": {}, "definitions": {"valence_offset_eV": "The film's valence edge less the substrate's.", "conduction_offset_eV": "The film's conduction edge less the substrate's.", "work_of_separation_J_per_m2": "The energy to part the interface into two relaxed slabs, with the film still strained.", "shortest_distance_across_A": "The shortest distance between an atom of the substrate and one of the film.", "interface_dipole_eV": "How far joining raises the film's levels against the substrate's, from where a common vacuum level puts them."}, "search": ["the learned potential PET-MAD, with D3's dispersion, relaxed 96 placings of 4 pairs of endings, and has a work of separation of 0.80 J/m² for this one", "LaCrO₃ ends, before relaxing and in one cell of its face, in O₂, O at 1.1 Å, La₂Cr₂ at 1.5 Å, O at 1.9 Å (the cut goes through a plane of O₄, and leaves it partly filled, with O₂)", "CdZnTe₂ ends, before relaxing and in one cell of its face, in ZnTe, CdTe at 2.2 Å", "CdZnTe₂'s indices are on its ordered cell's axes, and its (100) is the (110) face of its parent zincblende", "the potential has no spin, and was given Ga in place of Cr"], "other_endings": ["in the same DFT with CdZnTe₂ ending in CdTe, ZnTe at 2.2 Å, which ranks 0.07 J/m² behind: valence offset +1.61 eV, conduction offset −1.27 eV, dipole +0.50 eV and work of separation 0.71 J/m², with a bare ionisation energy of 5.31 eV for CdZnTe₂ and Cd–O nearest across (its joined cell's furthest atom, of O, moved 0.82 Å)", "in the same DFT with LaCrO₃ ending in O₂, O at 0.9 Å, La₂Cr₂ at 1.2 Å, O at 1.6 Å (the cut goes through a plane of O₄, and leaves it partly filled, with O₂), which ranks 0.28 J/m² behind: valence offset +1.67 eV, conduction offset −1.21 eV, dipole +0.84 eV and work of separation 0.60 J/m², with a bare ionisation energy of 6.25 eV for LaCrO₃ and Zn–O nearest across (its joined cell's furthest atom, of Te, moved 0.68 Å)"], "bonding": "shortest distance across 1.95 Å (Zn–O, the film's atom first); contacts within 1.17 times their covalent radii and 0.7 Å of both atoms' shortest: Zn–O 3.5 per nm² at 1.95–2.07 Å, Te–Cr 2.4 per nm² at 2.90–2.92 Å, Te–La 3.5 per nm² at 3.19–3.48 Å", "magnetism": ["bulk LaCrO₃ is antiferromagnetic, with 2.7 µB on Cr, which came lowest from 4 collinear starts in VASP's r²SCAN before it was relaxed, by 28 meV for each magnetic atom; longer and non-collinear orders weren't tried, and the real crystal's may differ", "in our DFT code's spheres, which differ from VASP's, its magnetic atoms nearest the interface have 2.2 to 2.3 µB on Cr, against 2.2 µB on Cr at the bare face; inside the slab they have 2.3 µB on Cr", "LaCrO₃'s cells are counted as magnetic ones, and its slab's moments needn't cancel", "LaCrO₃'s edges leave out spin–orbit coupling", "with spins started as in the bulk, the joined cell has 0.0 µB, and its parts 0.0"], "moments_of_the_structures_atoms_bohr_magnetons": [0.03, -0.05, 0.02, -0.0, 2.19, -2.18, -0.0, 0.04, -0.05, 0.0, 0.0, -0.04, 0.01, -0.0, -2.26, 2.28, 0.0, 0.02, 0.01, 0.01, 0.0, -0.0, -0.0, 0.0, 2.28, -2.32, 0.0, -0.0, -0.0, -0.0, -0.0, 0.0, 0.0, -0.0, -2.32, 2.32, -0.0, 0.0, 0.0, 0.0, 0.0, -0.01, -0.0, -0.0, 2.29, -2.31, 0.0, -0.0, -0.0, 0.0, -0.0, 0.0, 0.0, 0.0, -2.29, 2.3, -0.0, 0.0, 0.0, 0.0, 0.01, -0.0, -0.01, -0.0, 2.29, -2.22, -0.0, 0.0, -0.04, 0.01, 0.03, -0.05, 0.02, -0.0, 2.19, -2.18, -0.0, 0.04, -0.05, 0.0, 0.0, -0.04, 0.01, -0.0, -2.26, 2.28, 0.0, 0.02, 0.01, 0.01, 0.0, -0.0, -0.0, 0.0, 2.28, -2.32, 0.0, -0.0, -0.0, -0.0, 0.0, 0.0, 0.0, -0.0, -2.32, 2.32, -0.0, 0.0, -0.0, 0.01, -0.0, -0.0, -0.0, 0.0, 2.3, -2.31, 0.0, -0.0, -0.0, -0.0, -0.0, 0.0, 0.0, -0.0, -2.3, 2.31, 0.0, 0.0, -0.0, -0.01, -0.0, 0.0, 0.0, 0.0, 2.21, -2.26, 0.0, -0.0, -0.01, 0.02, -0.0, -0.0, -0.0, -0.0, -0.0, -0.0, -0.0, -0.0, -0.0, -0.0, -0.0, -0.0, -0.0, -0.0, -0.0, -0.0, -0.0, 0.0, -0.0, -0.02, -0.0, 0.0, -0.0, 0.0, 0.0, 0.0, -0.0, 0.0, 0.0, 0.0, -0.0, 0.0, 0.0, 0.0, 0.0, 0.0, 0.0, -0.0, -0.0, 0.02, 0.0, 0.0, 0.0, 0.0, 0.0, 0.0, 0.0, 0.0, 0.0, 0.0, 0.0, 0.0, 0.0, 0.0, -0.0, 0.0, 0.0, 0.0, 0.0, 0.0], "structure": {"cell_A": [[0.0, 7.74, 0.0], [-10.94, 0.0, 0.0], [0.0, 0.0, 53.76]], "symbols": "O O O La Cr Cr La O O O O O O La Cr Cr La O O O O O O La Cr Cr La O O O O O O La Cr Cr La O O O O O O La Cr Cr La O O O O O O La Cr Cr La O O O O O O La Cr Cr La O O O O O O La Cr Cr La O O O O O O La Cr Cr La O O O O O O La Cr Cr La O O O O O O La Cr Cr La O O O O O O La Cr Cr La O O O O O O La Cr Cr La O O O O O O La Cr Cr La O O O Cd Te Zn Te Cd Te Zn Te Cd Te Zn Te Cd Te Zn Te Cd Te Zn Te Cd Te Zn Te Cd Te Zn Te Cd Te Zn Te Cd Te Zn Te Cd Te Zn Te Cd Te Zn Te Cd Te Zn Te Cd Te Zn Te Cd Te Zn Te Cd Te Zn Te", "substrate_atoms": 140, "positions_from_the_learned_potential_A": [[-2.02, 3.74, 6.61], [-3.82, 0.0, 6.59], [-5.35, 5.61, 7.27], [-2.85, 1.83, 7.64], [-5.86, 3.85, 7.59], [-5.33, 7.61, 7.65], [-2.91, 5.69, 7.56], [-10.9, 2.01, 7.78], [-1.52, 7.51, 8.54], [-1.26, 4.1, 9.23], [-4.32, 7.55, 9.29], [-4.05, 4.06, 9.09], [-2.7, 1.89, 10.06], [-0.05, 5.77, 10.41], [-2.72, 3.86, 10.44], [-2.76, 0.0, 10.46], [-5.42, 2.0, 10.38], [-2.67, 5.84, 10.77], [-1.2, 0.26, 11.61], [-1.28, 3.57, 11.78], [-3.97, 0.29, 11.95], [-3.97, 3.58, 11.95], [-5.43, 5.8, 12.81], [-2.62, 1.94, 13.17], [-5.47, 3.87, 13.19], [-5.47, 0.0, 13.19], [-2.85, 5.8, 13.22], [-0.04, 1.94, 13.58], [-1.5, 7.45, 14.44], [-1.5, 4.16, 14.44], [-4.23, 7.45, 14.7], [-4.23, 4.16, 14.7], [-2.78, 1.94, 15.57], [-0.11, 5.8, 15.92], [-2.74, 3.87, 15.95], [-2.74, 0.0, 15.95], [-5.36, 1.94, 15.98], [-2.69, 5.8, 16.33], [-1.24, 0.29, 17.2], [-1.24, 3.58, 17.2], [-3.97, 0.29, 17.46], [-3.97, 3.58, 17.46], [-5.43, 5.8, 18.32], [-2.62, 1.94, 18.68], [-5.47, 3.87, 18.71], [-5.47, 0.0, 18.71], [-2.85, 5.8, 18.73], [-0.04, 1.94, 19.09], [-1.53, 7.5, 19.89], [-1.39, 4.09, 20.07], [-4.28, 7.49, 20.26], [-4.13, 4.17, 20.08], [-2.81, 1.93, 21.15], [-0.07, 5.76, 21.44], [-2.76, 3.86, 21.46], [-2.73, 0.01, 21.44], [-5.46, 1.98, 21.51], [-2.67, 5.82, 21.72], [-1.13, 0.22, 22.58], [-1.46, 3.63, 22.96], [-3.95, 0.16, 23.08], [-4.26, 3.75, 22.67], [-5.42, 5.86, 24.03], [-2.73, 1.93, 24.28], [-5.3, 3.91, 24.28], [-5.6, 0.07, 24.17], [-2.73, 5.84, 24.1], [-0.29, 2.17, 24.98], [-1.78, 7.6, 25.14], [-3.64, 4.06, 25.3], [-7.49, 3.74, 6.61], [-9.29, 0.0, 6.59], [-10.82, 5.61, 7.27], [-8.32, 1.83, 7.64], [-0.39, 3.85, 7.59], [-10.8, 7.61, 7.65], [-8.38, 5.69, 7.56], [-5.43, 2.01, 7.78], [-6.99, 7.51, 8.54], [-6.73, 4.1, 9.23], [-9.79, 7.55, 9.29], [-9.52, 4.06, 9.09], [-8.17, 1.89, 10.06], [-5.52, 5.77, 10.41], [-8.19, 3.86, 10.44], [-8.23, 0.0, 10.46], [-10.89, 2.0, 10.38], [-8.14, 5.84, 10.77], [-6.67, 0.26, 11.61], [-6.75, 3.57, 11.78], [-9.44, 0.29, 11.95], [-9.44, 3.58, 11.95], [-10.9, 5.8, 12.81], [-8.09, 1.94, 13.17], [0.0, 3.87, 13.19], [0.0, 0.0, 13.19], [-8.32, 5.8, 13.22], [-5.51, 1.94, 13.58], [-6.97, 7.45, 14.44], [-6.97, 4.16, 14.44], [-9.7, 7.45, 14.7], [-9.7, 4.16, 14.7], [-8.25, 1.94, 15.57], [-5.58, 5.8, 15.92], [-8.2, 3.87, 15.95], [-8.2, 0.0, 15.95], [-10.83, 1.94, 15.98], [-8.16, 5.8, 16.33], [-6.71, 0.29, 17.2], [-6.71, 3.58, 17.2], [-9.44, 0.29, 17.46], [-9.44, 3.58, 17.46], [-10.9, 5.8, 18.32], [-8.09, 1.94, 18.68], [0.0, 3.87, 18.71], [0.0, 0.0, 18.71], [-8.32, 5.8, 18.73], [-5.51, 1.94, 19.09], [-7.01, 7.44, 19.93], [-6.85, 4.14, 20.13], [-9.75, 7.52, 20.3], [-9.59, 4.16, 20.1], [-8.17, 1.93, 21.14], [-5.52, 5.79, 21.49], [-8.24, 3.87, 21.51], [-8.2, 0.01, 21.46], [-10.92, 1.93, 21.44], [-8.31, 5.84, 21.86], [-6.69, 0.18, 22.62], [-6.98, 3.77, 23.1], [-9.44, 0.33, 23.37], [-9.7, 3.49, 22.7], [-0.04, 5.73, 23.91], [-8.11, 2.06, 24.48], [-10.75, 3.85, 24.22], [-0.15, 7.68, 24.27], [-8.22, 5.84, 24.27], [-5.46, 1.98, 24.41], [-7.03, 7.71, 25.4], [-9.17, 3.99, 25.26], [-7.72, 2.7, 46.46], [-6.72, 0.24, 47.17], [-7.42, 6.98, 44.85], [-6.45, 4.5, 44.79], [-7.45, 3.08, 42.58], [-6.61, 0.4, 42.58], [-7.44, 6.95, 40.36], [-6.46, 4.48, 40.36], [-7.45, 3.08, 38.14], [-6.61, 0.4, 38.14], [-7.44, 6.95, 35.91], [-6.46, 4.48, 35.91], [-7.45, 3.08, 33.69], [-6.61, 0.4, 33.69], [-7.51, 6.91, 31.52], [-6.46, 4.47, 31.44], [-7.53, 3.08, 29.23], [-6.59, 0.43, 29.4], [-7.28, 7.0, 27.2], [-6.52, 4.42, 26.97], [-0.42, 5.28, 46.46], [-10.37, 2.82, 47.17], [-0.13, 1.82, 44.85], [-10.09, 7.08, 44.79], [-0.15, 5.66, 42.58], [-10.25, 2.98, 42.58], [-0.15, 1.79, 40.36], [-10.1, 7.06, 40.36], [-0.15, 5.66, 38.14], [-10.25, 2.98, 38.14], [-0.15, 1.79, 35.91], [-10.1, 7.06, 35.91], [-0.15, 5.66, 33.69], [-10.25, 2.98, 33.69], [-0.1, 1.84, 31.4], [-10.15, 7.07, 31.42], [-0.11, 5.74, 29.09], [-10.31, 3.03, 29.13], [-0.37, 1.81, 26.95], [-9.95, 7.22, 26.95], [-4.07, 0.12, 46.46], [-3.08, 5.4, 47.17], [-3.78, 4.4, 44.85], [-2.8, 1.92, 44.79], [-3.8, 0.5, 42.58], [-2.96, 5.56, 42.58], [-3.8, 4.37, 40.36], [-2.81, 1.9, 40.36], [-3.8, 0.5, 38.14], [-2.96, 5.56, 38.14], [-3.8, 4.37, 35.91], [-2.81, 1.9, 35.91], [-3.8, 0.5, 33.69], [-2.96, 5.56, 33.69], [-3.79, 4.36, 31.48], [-2.75, 1.93, 31.58], [-3.83, 0.29, 29.62], [-2.92, 5.47, 29.25], [-3.93, 4.06, 27.25], [-2.96, 1.7, 27.44]], "relaxed_positions_A": [[-2.02, 3.74, 6.61], [-3.82, 0.0, 6.59], [-5.35, 5.61, 7.27], [-2.85, 1.83, 7.64], [-5.86, 3.85, 7.59], [-5.33, 7.61, 7.65], [-2.91, 5.69, 7.56], [-10.9, 2.01, 7.78], [-1.52, 7.51, 8.54], [-1.26, 4.1, 9.23], [-4.32, 7.55, 9.29], [-4.05, 4.06, 9.09], [-2.7, 1.89, 10.06], [-0.05, 5.77, 10.41], [-2.72, 3.86, 10.44], [-2.76, 0.0, 10.46], [-5.42, 2.0, 10.38], [-2.67, 5.84, 10.77], [-1.2, 0.26, 11.61], [-1.28, 3.57, 11.78], [-3.97, 0.29, 11.95], [-3.97, 3.58, 11.95], [-5.43, 5.8, 12.81], [-2.62, 1.94, 13.17], [-5.47, 3.87, 13.19], [-5.47, 0.0, 13.19], [-2.85, 5.8, 13.22], [-0.04, 1.94, 13.58], [-1.5, 7.45, 14.44], [-1.5, 4.16, 14.44], [-4.23, 7.45, 14.7], [-4.23, 4.16, 14.7], [-2.78, 1.94, 15.57], [-0.11, 5.8, 15.92], [-2.74, 3.87, 15.95], [-2.74, 0.0, 15.95], [-5.36, 1.94, 15.98], [-2.69, 5.8, 16.33], [-1.24, 0.29, 17.2], [-1.24, 3.58, 17.2], [-3.97, 0.29, 17.46], [-3.97, 3.58, 17.46], [-5.43, 5.8, 18.32], [-2.62, 1.94, 18.68], [-5.47, 3.87, 18.71], [-5.47, 0.0, 18.71], [-2.85, 5.8, 18.73], [-0.04, 1.94, 19.09], [-1.54, 7.51, 19.89], [-1.4, 4.1, 20.05], [-4.27, 7.48, 20.23], [-4.13, 4.16, 20.08], [-2.8, 1.93, 21.14], [-0.07, 5.77, 21.43], [-2.77, 3.87, 21.44], [-2.74, -0.0, 21.43], [-5.45, 1.95, 21.5], [-2.68, 5.81, 21.69], [-1.12, 0.21, 22.57], [-1.48, 3.63, 22.95], [-3.95, 0.16, 23.0], [-4.29, 3.74, 22.66], [-5.42, 5.85, 23.99], [-2.75, 1.91, 24.17], [-5.35, 3.89, 24.25], [-5.58, 0.05, 24.16], [-2.75, 5.82, 24.08], [-0.15, 1.96, 24.8], [-1.82, 7.58, 25.08], [-3.63, 4.02, 25.24], [-7.49, 3.74, 6.61], [-9.29, 0.0, 6.59], [-10.82, 5.61, 7.27], [-8.32, 1.83, 7.64], [-0.39, 3.85, 7.59], [-10.8, 7.61, 7.65], [-8.38, 5.69, 7.56], [-5.43, 2.01, 7.78], [-6.99, 7.51, 8.54], [-6.73, 4.1, 9.23], [-9.79, 7.55, 9.29], [-9.52, 4.06, 9.09], [-8.17, 1.89, 10.06], [-5.52, 5.77, 10.41], [-8.19, 3.86, 10.44], [-8.23, 0.0, 10.46], [-10.89, 2.0, 10.38], [-8.14, 5.84, 10.77], [-6.67, 0.26, 11.61], [-6.75, 3.57, 11.78], [-9.44, 0.29, 11.95], [-9.44, 3.58, 11.95], [-10.9, 5.8, 12.81], [-8.09, 1.94, 13.17], [0.0, 3.87, 13.19], [0.0, 0.0, 13.19], [-8.32, 5.8, 13.22], [-5.51, 1.94, 13.58], [-6.97, 7.45, 14.44], [-6.97, 4.16, 14.44], [-9.7, 7.45, 14.7], [-9.7, 4.16, 14.7], [-8.25, 1.94, 15.57], [-5.58, 5.8, 15.92], [-8.2, 3.87, 15.95], [-8.2, 0.0, 15.95], [-10.83, 1.94, 15.98], [-8.16, 5.8, 16.33], [-6.71, 0.29, 17.2], [-6.71, 3.58, 17.2], [-9.44, 0.29, 17.46], [-9.44, 3.58, 17.46], [-10.9, 5.8, 18.32], [-8.09, 1.94, 18.68], [0.0, 3.87, 18.71], [0.0, 0.0, 18.71], [-8.32, 5.8, 18.73], [-5.51, 1.94, 19.09], [-7.02, 7.47, 19.93], [-6.86, 4.15, 20.09], [-9.75, 7.52, 20.27], [-9.59, 4.14, 20.09], [-8.16, 1.94, 21.13], [-5.53, 5.79, 21.48], [-8.23, 3.88, 21.48], [-8.23, 0.01, 21.5], [-10.9, 1.91, 21.44], [-8.28, 5.81, 21.81], [-6.62, 0.14, 22.6], [-6.98, 3.74, 23.05], [-9.36, 0.31, 23.14], [-9.74, 3.56, 22.68], [0.01, 5.77, 23.85], [-8.15, 2.02, 24.39], [-10.8, 3.82, 24.18], [-0.13, 7.71, 24.25], [-8.26, 5.8, 24.21], [-5.45, 1.95, 24.35], [-7.11, 7.7, 25.32], [-9.25, 3.93, 25.21], [-7.76, 2.65, 46.38], [-6.76, 0.19, 47.09], [-7.46, 6.93, 44.78], [-6.49, 4.44, 44.72], [-7.49, 3.02, 42.51], [-6.65, 0.34, 42.51], [-7.48, 6.89, 40.29], [-6.5, 4.42, 40.29], [-7.49, 3.02, 38.06], [-6.65, 0.34, 38.06], [-7.48, 6.89, 35.84], [-6.5, 4.42, 35.84], [-7.49, 3.02, 33.62], [-6.65, 0.34, 33.62], [-7.55, 6.85, 31.44], [-6.51, 4.41, 31.36], [-7.56, 3.04, 29.13], [-6.61, 0.39, 29.33], [-7.3, 7.0, 27.13], [-6.53, 4.4, 26.88], [-0.46, 5.23, 46.38], [-10.41, 2.77, 47.09], [-0.17, 1.77, 44.78], [-10.13, 7.02, 44.72], [-0.19, 5.6, 42.51], [-10.29, 2.92, 42.51], [-0.19, 1.73, 40.29], [-10.14, 7.0, 40.29], [-0.19, 5.6, 38.06], [-10.29, 2.92, 38.06], [-0.19, 1.73, 35.84], [-10.14, 7.0, 35.84], [-0.19, 5.6, 33.62], [-10.29, 2.92, 33.62], [-0.12, 1.79, 31.31], [-10.19, 7.01, 31.34], [-0.17, 5.65, 29.04], [-10.33, 2.96, 29.02], [-0.4, 1.67, 26.83], [-10.0, 7.13, 26.88], [-4.11, 0.07, 46.38], [-3.12, 5.35, 47.09], [-3.82, 4.35, 44.78], [-2.84, 1.86, 44.72], [-3.84, 0.44, 42.51], [-3.0, 5.5, 42.51], [-3.84, 4.31, 40.29], [-2.85, 1.84, 40.29], [-3.84, 0.44, 38.06], [-3.0, 5.5, 38.06], [-3.84, 4.31, 35.84], [-2.85, 1.84, 35.84], [-3.84, 0.44, 33.62], [-3.0, 5.5, 33.62], [-3.84, 4.3, 31.4], [-2.77, 1.88, 31.52], [-3.85, 0.25, 29.59], [-2.97, 5.41, 29.17], [-3.96, 3.96, 27.18], [-2.99, 1.58, 27.34]], "largest_force_eV_per_A": 0.069}, "notes_on_the_results": {"warnings": ["LaCrO₃'s bare levels, and so the dipole, are those of its partly filled plane, and may be far from a real surface's. So may the line-up, where the crystals hardly bond."]}, "run_times": ["structure search with the learned potential PET-MAD and D3 (200 atoms): 747 s on 16 vCPUs (AMD EPYC).", "r²SCAN+rVV10 potentials and edges of a bulk crystal in our DFT code, 2 runs (4 to 20 atoms): 5 to 41 s each on 16 vCPUs (AMD EPYC, Intel Xeon).", "HSE06 band edges of a bulk crystal in our DFT code, 2 runs (4 to 20 atoms): 8 to 23 s each on 16 vCPUs (AMD EPYC).", "r²SCAN+rVV10 relaxation of a slab in our DFT code, 9 runs (60 to 200 atoms): 41 to 4,126 s each on 16 vCPUs (Intel Xeon).", "r²SCAN+rVV10 single point of a slab in our DFT code, 3 runs (200 atoms): 501 to 603 s each on 60 vCPUs (Intel Xeon).", "r²SCAN+rVV10 single point of a slab in our DFT code, 4 runs (60 to 140 atoms): 94 to 449 s each on 16 vCPUs (Intel Xeon)."]}